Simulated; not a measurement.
{"series": "Ordered monolayers: R = undecyl; bare Cu(111); 4.55 molecules per nm²", "what_changes": "the head", "about": "These values are gathered from the members' own records, and the series may have further members that aren't given here. A pair of members is compared in the methods that have both. The methods disagree on it if two put it in opposite orders, each by more than any stated margin, and it's otherwise too close to tell if one is within that margin. Signs are counted likewise. A percentage is null where the mean size is within the margin. Agreement between methods doesn't show that they're right.", "quantities": [{"quantity": "the energy of the equation, per molecule, in eV", "methods_and_checks": ["Plane-wave PAW DFT in VASP 6.6.1, at 0 K with no vibrations. rev-vdW-DF2 relaxed the structures, and r²SCAN+rVV10, optB88-vdW and BEEF-vdW are single points on those. These calculations missed our marks against measured monolayers, as their changes of work function are off by 69 to 87%, mostly too negative, and their energies are unchecked. A second, harder search of 55 random layers found a packing over 0.1 eV lower for 3 of them, by up to 0.3 eV (16%). It moved their changes of work function, which depend strongly on the packing, by about 0.14 eV (12%) on average, and by up to 1.6 eV."], "members": [{"member": "R–COOH → RCOO* + ½ H₂", "rev-vdW-DF2": -1.46, "r²SCAN+rVV10": -1.67, "optB88-vdW": -1.96, "BEEF-vdW": -1.11}, {"member": "R–PO(OH)₂ → RPO₃H* + ½ H₂", "rev-vdW-DF2": -2.15, "r²SCAN+rVV10": -2.45, "optB88-vdW": -2.67, "BEEF-vdW": -1.42}, {"member": "R–SH → RS* + ½ H₂", "rev-vdW-DF2": -1.97, "r²SCAN+rVV10": -2.17, "optB88-vdW": -2.33, "BEEF-vdW": -1.42}], "agreement": {"margin": 0.1, "all methods": {"on_each_member's_sign": {"agree": 3, "disagree": 0}, "on_each_pair's_order": {"agree": 2, "disagree": 0, "too_close_to_tell": 1}}, "r²SCAN+rVV10 against rev-vdW-DF2": {"on_each_member's_sign": {"agree": 3, "disagree": 0}, "on_each_pair's_order": {"agree": 3, "disagree": 0}, "mean_difference": -0.237, "mean_absolute_difference_as_percent_of_the_mean_size": 12.7, "mean_absolute_difference_in_changes_between_members_as_percent_of_their_mean_size": 14.5}, "optB88-vdW against rev-vdW-DF2": {"on_each_member's_sign": {"agree": 3, "disagree": 0}, "on_each_pair's_order": {"agree": 3, "disagree": 0}, "mean_difference": -0.46, "mean_absolute_difference_as_percent_of_the_mean_size": 24.7, "mean_absolute_difference_in_changes_between_members_as_percent_of_their_mean_size": 23.2}, "BEEF-vdW against rev-vdW-DF2": {"on_each_member's_sign": {"agree": 3, "disagree": 0}, "on_each_pair's_order": {"agree": 2, "disagree": 0, "too_close_to_tell": 1}, "mean_difference": 0.543, "mean_absolute_difference_as_percent_of_the_mean_size": 29.2, "mean_absolute_difference_in_changes_between_members_as_percent_of_their_mean_size": 55.1}}}, {"quantity": "the change of work function, in eV", "methods_and_checks": ["Plane-wave PAW DFT in VASP 6.6.1, at 0 K with no vibrations. rev-vdW-DF2 relaxed the structures, and r²SCAN+rVV10, optB88-vdW and BEEF-vdW are single points on those. These calculations missed our marks against measured monolayers, as their changes of work function are off by 69 to 87%, mostly too negative, and their energies are unchecked. A second, harder search of 55 random layers found a packing over 0.1 eV lower for 3 of them, by up to 0.3 eV (16%). It moved their changes of work function, which depend strongly on the packing, by about 0.14 eV (12%) on average, and by up to 1.6 eV."], "members": [{"member": "R–COOH → RCOO* + ½ H₂", "rev-vdW-DF2": -1.07, "r²SCAN+rVV10": -1.12, "optB88-vdW": -1.01, "BEEF-vdW": -0.88}, {"member": "R–PO(OH)₂ → RPO₃H* + ½ H₂", "rev-vdW-DF2": -1.04, "r²SCAN+rVV10": -1.09, "optB88-vdW": -0.98, "BEEF-vdW": -0.88}, {"member": "R–SH → RS* + ½ H₂", "rev-vdW-DF2": -1.17, "r²SCAN+rVV10": -1.18, "optB88-vdW": -1.07, "BEEF-vdW": -0.99}], "agreement": {"margin": 0.3, "all methods": {"on_each_member's_sign": {"agree": 3, "disagree": 0}, "on_each_pair's_order": {"agree": 0, "disagree": 0, "too_close_to_tell": 3}}, "r²SCAN+rVV10 against rev-vdW-DF2": {"on_each_member's_sign": {"agree": 3, "disagree": 0}, "on_each_pair's_order": {"agree": 0, "disagree": 0, "too_close_to_tell": 3}, "mean_difference": -0.0367, "mean_absolute_difference_as_percent_of_the_mean_size": 3.4, "mean_absolute_difference_in_changes_between_members_as_percent_of_their_mean_size": null}, "optB88-vdW against rev-vdW-DF2": {"on_each_member's_sign": {"agree": 3, "disagree": 0}, "on_each_pair's_order": {"agree": 0, "disagree": 0, "too_close_to_tell": 3}, "mean_difference": 0.0733, "mean_absolute_difference_as_percent_of_the_mean_size": 6.7, "mean_absolute_difference_in_changes_between_members_as_percent_of_their_mean_size": null}, "BEEF-vdW against rev-vdW-DF2": {"on_each_member's_sign": {"agree": 3, "disagree": 0}, "on_each_pair's_order": {"agree": 0, "disagree": 0, "too_close_to_tell": 3}, "mean_difference": 0.177, "mean_absolute_difference_as_percent_of_the_mean_size": 16.2, "mean_absolute_difference_in_changes_between_members_as_percent_of_their_mean_size": null}}}]}